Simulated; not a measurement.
{"series": "Ordered monolayers: R–SO₃H → RSO₃* + ½ H₂; bare Rh(111); 4.02 molecules per nm²", "what_changes": "the tail", "about": "These values are gathered from the members' own records, and the series may have further members that aren't given here. A pair of members is compared in the methods that have both. The methods disagree on it if two put it in opposite orders, each by more than any stated margin, and it's otherwise too close to tell if one is within that margin. Signs are counted likewise. A percentage is null where the mean size is within the margin. Agreement between methods doesn't show that they're right.", "quantities": [{"quantity": "the energy of the equation, per molecule, in eV", "methods_and_checks": ["Plane-wave PAW DFT in VASP 6.6.1, at 0 K with no vibrations. rev-vdW-DF2 relaxed the structures, and r²SCAN+rVV10, optB88-vdW and BEEF-vdW are single points on those. These calculations missed our marks against measured monolayers, as their changes of work function are off by 69 to 87%, mostly too negative, and their energies are unchecked. A second, harder search of 55 random layers found a packing over 0.1 eV lower for 3 of them, by up to 0.3 eV (16%). It moved their changes of work function, which depend strongly on the packing, by about 0.14 eV (12%) on average, and by up to 1.6 eV."], "members": [{"member": "R = butyl", "rev-vdW-DF2": -1.38, "r²SCAN+rVV10": -1.74, "optB88-vdW": -1.6, "BEEF-vdW": -0.95}, {"member": "R = phenyl", "note": "This layer is overcrowded: in rev-vdW-DF2 that of 3.22 per nm², at -1.99 eV a molecule, is lower even per area.", "rev-vdW-DF2": -1.48, "r²SCAN+rVV10": -1.84, "optB88-vdW": -1.71, "BEEF-vdW": -1.06}, {"member": "R = octyl", "rev-vdW-DF2": -1.7, "r²SCAN+rVV10": -2.05, "optB88-vdW": -2.06, "BEEF-vdW": -1.21}, {"member": "R = octadecyl", "rev-vdW-DF2": -2.6, "r²SCAN+rVV10": -2.97, "optB88-vdW": -3.32, "BEEF-vdW": -1.92}], "agreement": {"margin": 0.1, "all methods": {"on_each_member's_sign": {"agree": 4, "disagree": 0}, "on_each_pair's_order": {"agree": 5, "disagree": 0, "too_close_to_tell": 1}}, "r²SCAN+rVV10 against rev-vdW-DF2": {"on_each_member's_sign": {"agree": 4, "disagree": 0}, "on_each_pair's_order": {"agree": 5, "disagree": 0, "too_close_to_tell": 1}, "mean_difference": -0.36, "mean_absolute_difference_as_percent_of_the_mean_size": 20.1, "mean_absolute_difference_in_changes_between_members_as_percent_of_their_mean_size": 1.5}, "optB88-vdW against rev-vdW-DF2": {"on_each_member's_sign": {"agree": 4, "disagree": 0}, "on_each_pair's_order": {"agree": 5, "disagree": 0, "too_close_to_tell": 1}, "mean_difference": -0.383, "mean_absolute_difference_as_percent_of_the_mean_size": 21.4, "mean_absolute_difference_in_changes_between_members_as_percent_of_their_mean_size": 42.0}, "BEEF-vdW against rev-vdW-DF2": {"on_each_member's_sign": {"agree": 4, "disagree": 0}, "on_each_pair's_order": {"agree": 5, "disagree": 0, "too_close_to_tell": 1}, "mean_difference": 0.505, "mean_absolute_difference_as_percent_of_the_mean_size": 28.2, "mean_absolute_difference_in_changes_between_members_as_percent_of_their_mean_size": 21.6}}}, {"quantity": "the change of work function, in eV", "methods_and_checks": ["Plane-wave PAW DFT in VASP 6.6.1, at 0 K with no vibrations. rev-vdW-DF2 relaxed the structures, and r²SCAN+rVV10, optB88-vdW and BEEF-vdW are single points on those. These calculations missed our marks against measured monolayers, as their changes of work function are off by 69 to 87%, mostly too negative, and their energies are unchecked. A second, harder search of 55 random layers found a packing over 0.1 eV lower for 3 of them, by up to 0.3 eV (16%). It moved their changes of work function, which depend strongly on the packing, by about 0.14 eV (12%) on average, and by up to 1.6 eV."], "members": [{"member": "R = butyl", "rev-vdW-DF2": -2.7, "r²SCAN+rVV10": -2.65, "optB88-vdW": -2.67, "BEEF-vdW": -2.47}, {"member": "R = phenyl", "note": "This layer is overcrowded: in rev-vdW-DF2 that of 3.22 per nm², at -1.99 eV a molecule, is lower even per area.", "rev-vdW-DF2": -2.66, "r²SCAN+rVV10": -2.63, "optB88-vdW": -2.61, "BEEF-vdW": -2.44}, {"member": "R = octyl", "rev-vdW-DF2": -2.64, "r²SCAN+rVV10": -2.58, "optB88-vdW": -2.58, "BEEF-vdW": -2.4}, {"member": "R = octadecyl", "rev-vdW-DF2": -2.67, "r²SCAN+rVV10": -2.61, "optB88-vdW": -2.63, "BEEF-vdW": -2.43}], "agreement": {"margin": 0.3, "all methods": {"on_each_member's_sign": {"agree": 4, "disagree": 0}, "on_each_pair's_order": {"agree": 0, "disagree": 0, "too_close_to_tell": 6}}, "r²SCAN+rVV10 against rev-vdW-DF2": {"on_each_member's_sign": {"agree": 4, "disagree": 0}, "on_each_pair's_order": {"agree": 0, "disagree": 0, "too_close_to_tell": 6}, "mean_difference": 0.05, "mean_absolute_difference_as_percent_of_the_mean_size": 1.9, "mean_absolute_difference_in_changes_between_members_as_percent_of_their_mean_size": null}, "optB88-vdW against rev-vdW-DF2": {"on_each_member's_sign": {"agree": 4, "disagree": 0}, "on_each_pair's_order": {"agree": 0, "disagree": 0, "too_close_to_tell": 6}, "mean_difference": 0.045, "mean_absolute_difference_as_percent_of_the_mean_size": 1.7, "mean_absolute_difference_in_changes_between_members_as_percent_of_their_mean_size": null}, "BEEF-vdW against rev-vdW-DF2": {"on_each_member's_sign": {"agree": 4, "disagree": 0}, "on_each_pair's_order": {"agree": 0, "disagree": 0, "too_close_to_tell": 6}, "mean_difference": 0.233, "mean_absolute_difference_as_percent_of_the_mean_size": 8.7, "mean_absolute_difference_in_changes_between_members_as_percent_of_their_mean_size": null}}}]}